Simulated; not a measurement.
{"formula": "TlTi2Te4", "space_group": "C2/m", "property": "magnetic ground state among collinear orders", "method": {"name": "r²SCAN+rVV10", "program": "dft", "known_error": "On metals with no moment on V to Ni or in an f shell in our tests, it told rightly whether a magnet has a net moment or is an antiferromagnet in 4 of 7, gave moments to 7 of 18 that have no magnetic order, and made weak magnets' moments several times too large. Its competing phases and elements may have used any of our builds. Put on one zero, their energies agreed within 0.13 meV per atom in nine of ten, but about one magnetic run in fifty ended in another state."}, "notes": ["The moments are spins alone, and a site's is that within a sphere whose radius is about 0.4 of its atom's shortest bond.", "A label such as Te1 counts that element's sites, in the structure's order.", "The values with spin–orbit coupling rest on a further run, with no atom moved and the spins started along c. All the others leave it out.", "r²SCAN+rVV10 can give a metal moments that are too large, or that the real one lacks, and can choose the wrong order."], "caution": "Some of these results are doubtful; see the notes after them.", "structure": {"cell": {"a": 18.062, "b": 3.872, "c": 6.669, "beta": 110.83}, "sites": [["Tl", "2a", 0, 0, 0], ["Ti", "4i", 0.25, 0, 0.2616], ["Te", "4i", 0.1481, 0, 0.4893], ["Te", "4i", 0.3461, 0, 0.0111]], "relaxed_in": "r²SCAN+rVV10", "starting_structure": "a guess, made by putting other elements into another crystal's structure, and relaxing or resizing it with learned potentials"}, "values": {"magnetic_order": "antiferromagnetic", "kind_of_order_is_decided_in_this_method": false, "net_moment_μB_per_formula_unit": 0.0, "site_moments_μB": {"Ti": [0.53, -0.53], "Te1": [0.05, -0.05], "Te2": [0.05, -0.05]}, "with_spin_orbit": {"sizes_of_spin_moments_μB": {"Ti": 0.53}}, "without_it_on_the_same_k_points": {"sizes_of_spin_moments_μB": {"Ti": 0.53}}, "list_of_orders": [{"order": "the ground state's order (spins opposed in none of the Ti–Ti pairs at 3.73 Å, none at 3.98 Å and all at 8.45 Å)", "energy_meV_per_magnetic_atom": -2.7}, {"order": "parallel spins", "energy_meV_per_magnetic_atom": 0}, {"order": "spins opposed in none of the Ti–Ti pairs at 3.73 Å, all at 3.98 Å and none at 8.45 Å (0.4 μB on Ti)", "energy_meV_per_magnetic_atom": 6.4}, {"order": "spins opposed in none of the Ti–Ti pairs at 3.73 Å, all at 3.98 Å and all at 8.45 Å (0.4 μB on Ti)", "energy_meV_per_magnetic_atom": 7.3}, {"order": "spins opposed in all of the Ti–Ti pairs at 3.73 Å, none at 3.98 Å and all at 8.45 Å (0.2 μB on Ti)", "energy_meV_per_magnetic_atom": 9.9}]}, "ground_state": {"method": "r²SCAN+rVV10", "program": "dft", "energy_above_hull_meV_per_atom": 21}, "notes_on_the_results": {"notes": ["By their coarse meshes of k-points, the list's energies can be several meV off.", "The magnetic order is undecided, since the lowest states are too close to rank with confidence. One of them has a net moment of 1.0 μB per formula unit, and the values are for another. Spins are parallel out to 7.74 Å, and opposed in all of the Ti–Ti pairs at 8.44 Å and in all at 9.24 Å. The spins form alternating (100) layers, 8.4 Å apart.", "This is the lowest state found from 14 collinear starts. The list's distances and energies, per Ti, are from rougher runs with fewer k-points, on the structure relaxed from parallel spins. With the two compared states relaxed and with the full k-points, this state lies 1.6 meV per Ti below parallel spins. The list leaves out further states, from +8.1 up."]}}